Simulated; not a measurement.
{"reaction": "Pt(PF3)3 + HI → PtHI(PF3)3", "what": "Oxidative addition in the gas: the metal inserts into the I–H bond of HI.", "about": "One reaction of two uncharged molecules in the gas. The first is a precursor for atomic layer or chemical vapour deposition, a fragment of one or the product of its earlier exchanges, and the other a co-reactant, etchant, by-product or radical that it may meet. Such reactions run where doses overlap, and are only analogues of those on a surface. The reaction was listed by rule, so the same pair may react faster in another way, and its molecules may never have been made. Each is taken as a monomer, though some, such as BH3 and many of Al's, dimerise. Formulas show which atoms are joined, and no multiple bonds.", "method": {"program": "PySCF 2.15.1, in Gaussian basis sets with density fitting. Elements beyond Kr have scalar-relativistic core potentials, and lighter ones no relativity.", "search": "The learned potential OrbMol-v2 searched each molecule's shapes, conformers and spins. It sought the path from random guesses with the bonds half made, and by drawing the free molecules together, and followed each saddle down on both sides. Isomers of one complex are taken to interconvert freely.", "structures": "The lowest few forms of each molecule and the lowest path's saddles were relaxed in ωB97X-D3(BJ), in def2-TZVP with def2-SVP on C and H. So were that path's intermediates, and the reactants' complex and the deepest one where the potential binds them by over 34 kJ/mol, in one whole spin. That functional also gave the harmonic vibrations (by finite differences), the dipoles, the Mayer bond orders and the Hirshfeld charges, whose free atoms are spherical, spin-restricted Hartree–Fock ones.", "energies": "Single points on those structures in def2-TZVPD, with no counterpoise correction. ωB97M-V is the main method, and each molecule has the spin that is lowest in it. Open shells are unrestricted, and so is a singlet saddle, pair's complex or molecule with a partly filled d shell, where ωB97X-D3(BJ) finds that lower. Those states were tested for stability only in that functional, from which the others start. The d⁰ molecules of Cr, Ru and Os were tested too, unless a doubt says otherwise, but are taken as open shells only where all four functionals prefer that by 8 kJ/mol or more, since exact exchange favours it. Other singlet molecules are restricted and untested. r²SCAN has no exact exchange, and usually puts barriers too low. Spin–orbit coupling is left out, but for the levels of free O, OH and halogen atoms, which are from separate first-order PBE0 runs in our DFT code.", "thermal_terms": "Ideal gases at 1 bar, of rigid rotors with unscaled harmonic vibrations, each in one conformer. The entropy of modes under about 100 cm⁻¹ is damped by Grimme's formula. All the methods share these terms.", "rates": "Transition-state theory from the free reactants over each saddle, with Eckart's tunnelling. That is in series with their meeting, as hard spheres 5 Å across, and with the products' parting, by detailed balance with such a meeting (or for a single product, with its falling apart at kT/h). They're forward rates, in the limit of high pressure, with any complex in a steady state. An error of 10 kJ/mol changes one eightfold at 300 °C. The shared entropies' error can be tenfold too, and isn't in the spread."}, "known_errors": ["Against measurements on small molecules, ωB97M-V missed three of our five marks. Its reaction enthalpies are off by 7 kJ/mol on average (8%) in 27 cases with no transition metal, which passed, and by 20 (24%) in 14 with one, which missed. Its 16 rates of abstraction are off threefold on average, which passed. Its 12 other rates are off twentyfold, and their changes between like cases by 106%, which missed. The worst are its only two of transition metals: Ti(NMe2)4 with NH3 is ten million times too slow, for no known reason, and Fe(CO)4 with H2, which changes spin, 20,000 times too fast. Its 20 activation energies are off by 7 kJ/mol (42%), which missed. In that order CCSD(T), which lacks that Ti case, is off by 6%, 16%, elevenfold, eightfold and 21%. Four more cases have no calculated rate. Nearly all the rates are of silanes and germanes, and none is of Mo, W, Ru, Rh or Ir, nor of an exchange between centres, a silylation, an addition to an oxo or a transfer of O.", "In 47 random cases with a rate, most of them small, a separate search from other random starts gave one over ten times higher in 1 (2%), by 300,000 times, and over ten times lower in 2.", "DFT refines only the potential's lowest saddle for a stage, unless that fails. "], "molecules": {"Pt(PF3)3": {"spin": "singlet", "charges_e": ["Pt -0.03"], "dipole_D": 0.01, "symmetry_number": 6}, "HI": {"spin": "singlet", "reacting_bonds": ["I–H 1.61 Å, order 0.99"], "charges_e": ["I -0.06"], "dipole_D": 0.51, "symmetry_number": 1}, "PtHI(PF3)3": {"spin": "singlet", "reacting_bonds": ["Pt–I 2.68 Å, order 0.55", "Pt–H 1.57 Å, order 0.78"], "charges_e": ["Pt +0.09"], "dipole_D": 2.7, "symmetry_number": 3}}, "the_parted_bond_in_the_product": "I–H 4.25 Å, order 0.12", "reaction_enthalpy_at_298_K_kJ_mol": {"ωB97M-V": -72.2, "PW6B95-D3(BJ)": -62.7, "PBE0-D3(BJ)": -77.1, "r²SCAN-D4": -79.6, "range": "16.9 kJ/mol, 23% of their mean size", "signs": "agree"}, "of_which_zero_point_kJ_mol": 11.5, "reaction_entropy_at_298_K_J_mol_K": -164.4, "ωB97M-V_reaction_free_energy_at_1_bar_kJ_mol": {"100 °C": -10.3, "200 °C": 7.0, "300 °C": 24.2, "400 °C": 41.5}, "paths": [{"whole_spin": "singlet", "tries": 128, "path": "The lowest found. A lower one may exist.", "stages": [{"saddle_between": "the reactants' complex and an intermediate with both the old and the new bonds, by descents in DFT", "imaginary_mode_cm-1": "413i", "enthalpy_over_the_free_reactants_at_298_K_kJ_mol": {"ωB97M-V": -14.5, "PW6B95-D3(BJ)": -13.9, "PBE0-D3(BJ)": -20.4, "r²SCAN-D4": -20.0, "range": "6.5 kJ/mol, 38% of their mean size", "signs": "agree"}, "of_which_zero_point_kJ_mol": 1.4, "entropy_at_298_K_J_mol_K": -136.3, "parting": ["I–H 1.64 Å, order 0.89"], "forming": ["Pt–I 2.95 Å, order 0.28", "Pt–H 2.31 Å, order 0.06"], "charge_on_the_first_reactants_atoms_e": -0.08, "structure_Å": "Pt 0.00 0.00 0.00; F -2.43 -0.46 2.13; P -1.61 0.64 1.37; F -2.81 1.50 0.85; F -1.24 1.50 2.62; F 2.29 1.84 1.44; P 1.99 0.95 0.19; F 3.25 0.03 0.30; F 2.51 1.92 -0.91; F -0.79 -3.13 0.52; P 0.06 -2.18 -0.39; F -0.39 -2.75 -1.78; F 1.41 -2.94 -0.26; I -0.94 0.89 -2.65; H -0.58 1.79 -1.33"}]}], "rates": {"°C": [100, 200, 300, 400], "log10_rate_constant_cm3_per_molecule_and_s": {"ωB97M-V": [-11.6, -11.9, -12.1, -12.3], "PW6B95-D3(BJ)": [-11.7, -12.0, -12.2, -12.3], "PBE0-D3(BJ)": [-10.8, -11.3, -11.6, -11.8], "r²SCAN-D4": [-10.9, -11.3, -11.6, -11.8], "range": [0.9, 0.7, 0.6, 0.5]}, "ωB97M-V_log10_chance_per_collision": [-2.0, -2.3, -2.6, -2.7], "ωB97M-V_limited_at_300_°C_by": "a saddle", "ωB97M-V_tunnelling_factor_at_the_highest_saddle": [1.0, 1.0, 1.0, 1.0]}, "doubts": ["A single product has to lose its energy in collisions, so at a reactor's low pressure the rate can be far lower, or the product may fall apart in another way.", "Some of these results are doubtful; see the notes after them."], "notes_on_the_results": {"doubts": ["DFT didn't confirm the potential's lowest saddle for a stage of the singlet path, so the one given is from its next, which was up to 39 kJ/mol higher.", "In DFT the singlet path stops at an intermediate, and the rest of the way wasn't followed, so a higher saddle may have been missed.", "Its highest saddle lies below the free reactants in electronic energy, where transition-state theory overstates the rate. No barrier was sought on the way into the complex before it.", "The product's values are for its lowest isomer, whose new ligands are 180° apart. The path may end in a higher isomer that has them side by side, and no way between the two was sought."]}, "run_times": ["search over shapes, conformers and spins, with the learned potential OrbMol-v2, 3 runs (2 to 15 atoms): 7 to 37 s each on 4 vCPUs (AMD EPYC, Intel Xeon).", "ωB97X-D3(BJ) relaxations and vibrations, and single points in four functionals, in PySCF, 2 runs (13 to 15 atoms): 1,289 to 3,530 s each on 32 vCPUs (AMD EPYC).", "ωB97X-D3(BJ) relaxations and vibrations, and single points in four functionals, in PySCF (2 atoms): 11 s on 4 vCPUs (AMD EPYC).", "search for a reaction's path, with the learned potential OrbMol-v2, 2 runs (15 atoms): 171 to 251 s each on 16 vCPUs (AMD EPYC, Intel Xeon).", "ωB97X-D3(BJ) saddle search and vibrations, and single points in four functionals, in PySCF (15 atoms): 19,219 s on 32 vCPUs (Intel Xeon)."]}